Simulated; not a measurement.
{"series": "Selective deposition: RuO₄ [ruthenium tetroxide] on a layer of BuNH₂ [butylamine] on each surface", "what_changes": "the surface", "about": "These values are gathered from the members' own records, and the series may have further members that aren't given here. A pair of members is compared in the methods that have both. The methods disagree on it if two put it in opposite orders, each by more than any stated margin, and it's otherwise too close to tell if one is within that margin. Signs are counted likewise. A percentage is null where the mean size is within the margin. Agreement between methods doesn't show that they're right.", "quantities": [{"quantity": "the whole precursor's adsorption energy on the full layer, in eV", "methods_and_checks": ["Plane-wave PAW DFT on slabs in the DFT code. Learned potentials proposed the structures, r²SCAN+rVV10 converged them, and any other method is a single point on those. Energies have no zero-point terms. Each member has the fastest of its searched reactions, by transition-state theory at 250 °C and 10 Pa, so the sort can change along the series. A product can fall back until its by-product leaves, or until a further step uses it up, which is assumed to take a second. An H atom that splits off an arriving molecule on a metal is assumed not to return. The layer is one packing in a small periodic cell, on an ideal slab, and a missing molecule repeats in every cell. A real layer has a range of gaps, and boundaries and dirt, and can spread aside to make room. A co-reactant can also change it, as by hydrolysing a silane's remaining ligands. So these numbers don't say whether a real film grows. No barrier in a layer has been checked against a measurement. Forty cases on layers were searched again, from another seed and with twice the effort. In r²SCAN+rVV10, 76 bound states moved by 0.06 eV on average (5% of the binding), and three were lower by 0.2 to 0.9 eV. 126 reactions' tops moved by 0.15 eV (13% of their mean distance from the gas's level): 12 were lower by 0.2 to 1.3 eV, and 14 higher by 0.2 to 1.0. So the fastest rate at 250 °C moved over a hundredfold on 17 of 75 faces. Both searches share their potentials and their rules for sites, and can miss the same path. These are calculated steps on ideal slabs, and no forecast of whether or where a film grows, even where the methods agree. A rule that we built on such steps called 22 of 50 published cases of selective deposition rightly (44%), where always saying “no selectivity” gets 25."], "members": [{"member": "amorphous Si₃N₄ with 4.3 NH₂ and 4.3 NH per nm²", "note": "It's held by a transfer of charge, with no bond, and so this depends on its coverage.", "r²SCAN+rVV10": -1.27, "rev-vdW-DF2": -1.1, "optB88-vdW": -1.34, "HSE06-D3(BJ)": -1.08}, {"member": "bare Cu(111)", "note": "It binds more strongly beyond a barrier to its entry. It's held by a transfer of charge, with no bond, and so this depends on its coverage.", "r²SCAN+rVV10": -0.85, "rev-vdW-DF2": -0.74, "optB88-vdW": -0.85}, {"member": "bare Ru(0001)", "r²SCAN+rVV10": -5.31, "rev-vdW-DF2": -4.54, "optB88-vdW": -4.58}, {"member": "bare TiN(100)", "r²SCAN+rVV10": -2.78, "rev-vdW-DF2": -1.86, "optB88-vdW": -2.16}], "agreement": {"margin": 0.1, "all methods": {"on_each_member's_sign": {"agree": 4, "disagree": 0}, "on_each_pair's_order": {"agree": 6, "disagree": 0}}, "rev-vdW-DF2 against r²SCAN+rVV10": {"on_each_member's_sign": {"agree": 4, "disagree": 0}, "on_each_pair's_order": {"agree": 6, "disagree": 0}, "mean_difference": 0.492, "mean_absolute_difference_as_percent_of_the_mean_size": 19.3, "mean_absolute_difference_in_changes_between_members_as_percent_of_their_mean_size": 20.3}, "optB88-vdW against r²SCAN+rVV10": {"on_each_member's_sign": {"agree": 4, "disagree": 0}, "on_each_pair's_order": {"agree": 6, "disagree": 0}, "mean_difference": 0.32, "mean_absolute_difference_as_percent_of_the_mean_size": 13.9, "mean_absolute_difference_in_changes_between_members_as_percent_of_their_mean_size": 20.3}}}, {"quantity": "the energy of the fastest reaction's top on the full layer, from the reactants, in eV", "methods_and_checks": ["Plane-wave PAW DFT on slabs in the DFT code. Learned potentials proposed the structures, r²SCAN+rVV10 converged them, and any other method is a single point on those. Energies have no zero-point terms. Each member has the fastest of its searched reactions, by transition-state theory at 250 °C and 10 Pa, so the sort can change along the series. A product can fall back until its by-product leaves, or until a further step uses it up, which is assumed to take a second. An H atom that splits off an arriving molecule on a metal is assumed not to return. The layer is one packing in a small periodic cell, on an ideal slab, and a missing molecule repeats in every cell. A real layer has a range of gaps, and boundaries and dirt, and can spread aside to make room. A co-reactant can also change it, as by hydrolysing a silane's remaining ligands. So these numbers don't say whether a real film grows. No barrier in a layer has been checked against a measurement. Forty cases on layers were searched again, from another seed and with twice the effort. In r²SCAN+rVV10, 76 bound states moved by 0.06 eV on average (5% of the binding), and three were lower by 0.2 to 0.9 eV. 126 reactions' tops moved by 0.15 eV (13% of their mean distance from the gas's level): 12 were lower by 0.2 to 1.3 eV, and 14 higher by 0.2 to 1.0. So the fastest rate at 250 °C moved over a hundredfold on 17 of 75 faces. Both searches share their potentials and their rules for sites, and can miss the same path. These are calculated steps on ideal slabs, and no forecast of whether or where a film grows, even where the methods agree. A rule that we built on such steps called 22 of 50 published cases of selective deposition rightly (44%), where always saying “no selectivity” gets 25."], "members": [{"member": "amorphous Si₃N₄ with 4.3 NH₂ and 4.3 NH per nm²", "note": "[C₄H₁₀N]H* + RuO₄ → [C₄H₁₀N]ORuO₂(OH)*, where the inhibitor's group is in square brackets.", "r²SCAN+rVV10": -0.28, "rev-vdW-DF2": -0.12, "optB88-vdW": -0.28, "HSE06-D3(BJ)": -0.04}, {"member": "bare Cu(111)", "note": "[C₄H₉N]H* + RuO₄ → [C₄H₉N]ORuO₂(OH)*, where the inhibitor's group is in square brackets.", "r²SCAN+rVV10": 0.46, "rev-vdW-DF2": 0.54, "optB88-vdW": 0.46}, {"member": "bare Ru(0001)", "note": "RuO₄ → RuO₃* + O*. Its top is a constrained structure, and no saddle.", "r²SCAN+rVV10": -4.89, "rev-vdW-DF2": -4.01, "optB88-vdW": -4.12}, {"member": "bare TiN(100)", "note": "RuO₄ → RuO₃* + O*. Somewhere on its path inhibitors have moved across the face, with no barrier calculated for that. Somewhere on its path other bonds changed too, or an inhibitor was pushed up.", "r²SCAN+rVV10": -5.75, "rev-vdW-DF2": -4.45, "optB88-vdW": -4.72}], "agreement": {"margin": 0.1, "all methods": {"on_each_member's_sign": {"agree": 3, "disagree": 0, "too_close_to_tell": 1}, "on_each_pair's_order": {"agree": 6, "disagree": 0}}, "rev-vdW-DF2 against r²SCAN+rVV10": {"on_each_member's_sign": {"agree": 4, "disagree": 0}, "on_each_pair's_order": {"agree": 6, "disagree": 0}, "mean_difference": 0.605, "mean_absolute_difference_as_percent_of_the_mean_size": 21.3, "mean_absolute_difference_in_changes_between_members_as_percent_of_their_mean_size": 18.8}, "optB88-vdW against r²SCAN+rVV10": {"on_each_member's_sign": {"agree": 4, "disagree": 0}, "on_each_pair's_order": {"agree": 6, "disagree": 0}, "mean_difference": 0.45, "mean_absolute_difference_as_percent_of_the_mean_size": 15.8, "mean_absolute_difference_in_changes_between_members_as_percent_of_their_mean_size": 16.6}}}, {"quantity": "the whole precursor's adsorption energy on the layer with one molecule missing, in eV", "methods_and_checks": ["Plane-wave PAW DFT on slabs in the DFT code. Learned potentials proposed the structures, r²SCAN+rVV10 converged them, and any other method is a single point on those. Energies have no zero-point terms. Each member has the fastest of its searched reactions, by transition-state theory at 250 °C and 10 Pa, so the sort can change along the series. A product can fall back until its by-product leaves, or until a further step uses it up, which is assumed to take a second. An H atom that splits off an arriving molecule on a metal is assumed not to return. The layer is one packing in a small periodic cell, on an ideal slab, and a missing molecule repeats in every cell. A real layer has a range of gaps, and boundaries and dirt, and can spread aside to make room. A co-reactant can also change it, as by hydrolysing a silane's remaining ligands. So these numbers don't say whether a real film grows. No barrier in a layer has been checked against a measurement. Forty cases on layers were searched again, from another seed and with twice the effort. In r²SCAN+rVV10, 76 bound states moved by 0.06 eV on average (5% of the binding), and three were lower by 0.2 to 0.9 eV. 126 reactions' tops moved by 0.15 eV (13% of their mean distance from the gas's level): 12 were lower by 0.2 to 1.3 eV, and 14 higher by 0.2 to 1.0. So the fastest rate at 250 °C moved over a hundredfold on 17 of 75 faces. Both searches share their potentials and their rules for sites, and can miss the same path. These are calculated steps on ideal slabs, and no forecast of whether or where a film grows, even where the methods agree. A rule that we built on such steps called 22 of 50 published cases of selective deposition rightly (44%), where always saying “no selectivity” gets 25."], "members": [{"member": "amorphous Si₃N₄ with 4.3 NH₂ and 4.3 NH per nm²", "note": "It's held by a transfer of charge, with no bond, and so this depends on its coverage. The full layer's own pose binds less well without the missing molecule.", "r²SCAN+rVV10": -0.96, "rev-vdW-DF2": -0.85, "optB88-vdW": -1.02, "HSE06-D3(BJ)": -0.79}, {"member": "bare Cu(111)", "r²SCAN+rVV10": -3.59, "rev-vdW-DF2": -2.62, "optB88-vdW": -2.87}, {"member": "bare Ru(0001)", "note": "The full layer's own pose binds less well without the missing molecule.", "r²SCAN+rVV10": -5.04, "rev-vdW-DF2": -4.31, "optB88-vdW": -4.36}, {"member": "bare TiN(100)", "r²SCAN+rVV10": -3.57, "rev-vdW-DF2": -2.63, "optB88-vdW": -3.01}], "agreement": {"margin": 0.1, "all methods": {"on_each_member's_sign": {"agree": 4, "disagree": 0}, "on_each_pair's_order": {"agree": 5, "disagree": 0, "too_close_to_tell": 1}}, "rev-vdW-DF2 against r²SCAN+rVV10": {"on_each_member's_sign": {"agree": 4, "disagree": 0}, "on_each_pair's_order": {"agree": 5, "disagree": 0, "too_close_to_tell": 1}, "mean_difference": 0.688, "mean_absolute_difference_as_percent_of_the_mean_size": 20.9, "mean_absolute_difference_in_changes_between_members_as_percent_of_their_mean_size": 22.8}, "optB88-vdW against r²SCAN+rVV10": {"on_each_member's_sign": {"agree": 4, "disagree": 0}, "on_each_pair's_order": {"agree": 5, "disagree": 0, "too_close_to_tell": 1}, "mean_difference": 0.475, "mean_absolute_difference_as_percent_of_the_mean_size": 15.3, "mean_absolute_difference_in_changes_between_members_as_percent_of_their_mean_size": 20.1}}}, {"quantity": "the energy of the fastest reaction's top on the layer with one molecule missing, from the reactants, in eV", "methods_and_checks": ["Plane-wave PAW DFT on slabs in the DFT code. Learned potentials proposed the structures, r²SCAN+rVV10 converged them, and any other method is a single point on those. Energies have no zero-point terms. Each member has the fastest of its searched reactions, by transition-state theory at 250 °C and 10 Pa, so the sort can change along the series. A product can fall back until its by-product leaves, or until a further step uses it up, which is assumed to take a second. An H atom that splits off an arriving molecule on a metal is assumed not to return. The layer is one packing in a small periodic cell, on an ideal slab, and a missing molecule repeats in every cell. A real layer has a range of gaps, and boundaries and dirt, and can spread aside to make room. A co-reactant can also change it, as by hydrolysing a silane's remaining ligands. So these numbers don't say whether a real film grows. No barrier in a layer has been checked against a measurement. Forty cases on layers were searched again, from another seed and with twice the effort. In r²SCAN+rVV10, 76 bound states moved by 0.06 eV on average (5% of the binding), and three were lower by 0.2 to 0.9 eV. 126 reactions' tops moved by 0.15 eV (13% of their mean distance from the gas's level): 12 were lower by 0.2 to 1.3 eV, and 14 higher by 0.2 to 1.0. So the fastest rate at 250 °C moved over a hundredfold on 17 of 75 faces. Both searches share their potentials and their rules for sites, and can miss the same path. These are calculated steps on ideal slabs, and no forecast of whether or where a film grows, even where the methods agree. A rule that we built on such steps called 22 of 50 published cases of selective deposition rightly (44%), where always saying “no selectivity” gets 25."], "members": [{"member": "amorphous Si₃N₄ with 4.3 NH₂ and 4.3 NH per nm²", "note": "[C₄H₁₀N]H* + RuO₄ → [C₄H₁₀N]ORuO₂(OH)*, where the inhibitor's group is in square brackets. The full layer has an easier path, which does worse without the missing molecule.", "r²SCAN+rVV10": 0.04, "rev-vdW-DF2": 0.16, "optB88-vdW": 0.07, "HSE06-D3(BJ)": 0.07}, {"member": "bare Cu(111)", "note": "RuO₄ → RuO₃* + O*. Its top is a constrained structure, and no saddle.", "r²SCAN+rVV10": -3.1, "rev-vdW-DF2": -1.95, "optB88-vdW": -2.12}, {"member": "bare Ru(0001)", "note": "RuO₄ → its products* (Ru–O parted). It's taken to have no barrier, which DFT didn't test."}, {"member": "bare TiN(100)", "note": "RuO₄ → its products* (Ru–O parted). It's taken to have no barrier, which DFT didn't test."}], "agreement": {"margin": 0.1, "all methods": {"on_each_member's_sign": {"agree": 1, "disagree": 0, "too_close_to_tell": 1}, "on_each_pair's_order": {"agree": 1, "disagree": 0}}, "rev-vdW-DF2 against r²SCAN+rVV10": {"on_each_member's_sign": {"agree": 1, "disagree": 0, "too_close_to_tell": 1}, "on_each_pair's_order": {"agree": 1, "disagree": 0}, "mean_difference": 0.635, "mean_absolute_difference_as_percent_of_the_mean_size": 40.4, "mean_absolute_difference_in_changes_between_members_as_percent_of_their_mean_size": 32.8}, "optB88-vdW against r²SCAN+rVV10": {"on_each_member's_sign": {"agree": 1, "disagree": 0, "too_close_to_tell": 1}, "on_each_pair's_order": {"agree": 1, "disagree": 0}, "mean_difference": 0.505, "mean_absolute_difference_as_percent_of_the_mean_size": 32.2, "mean_absolute_difference_in_changes_between_members_as_percent_of_their_mean_size": 30.3}}}]}